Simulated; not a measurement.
{"formula": "Na9CeSi4S12", "space_group": "C2", "property": "magnetic ground state among collinear orders", "method": {"name": "r²SCAN", "program": "dft", "known_error": "On compounds of Ce, Yb and the actinides in our tests, it told rightly whether a magnet has a net moment or is an antiferromagnet in 29 of 41, and gave moments to 30 of 43 that have no magnetic order. Its competing phases and elements may have used any of our builds. Put on one zero, their energies agreed within 0.13 meV per atom in nine of ten, but about one magnetic run in fifty ended in another state."}, "notes": ["The moments are spins alone, and a site's is that within a sphere whose radius is about 0.4 of its atom's shortest bond.", "r²SCAN leaves the 4f electron of trivalent Ce at the Fermi level, which can make an insulator a metal. A partly filled 4f shell has several states in r²SCAN, and a calculation can end in one that is up to 0.1 eV per atom above the lowest.", "The moment on Ce is the spin alone, without the orbital moment, which opposes the spin and is usually larger."], "caution": "Some of these results are doubtful; see the notes after them.", "values": {"magnetic_order": "antiferromagnetic", "kind_of_order_is_decided_in_this_method": false, "net_moment_μB_per_formula_unit": 0.0, "site_moments_μB": {"Ce": [1.01, -1.01]}, "list_of_orders": [{"order": "the ground state's order (spins opposed in all of the Ce–Ce pairs at 6.73 Å and half at 9.37 Å)", "energy_meV_per_magnetic_atom": -64}, {"order": "spins opposed in none of the Ce–Ce pairs at 6.73 Å and half at 9.37 Å", "energy_meV_per_magnetic_atom": -1.2}, {"order": "spins opposed in all of the Ce–Ce pairs at 6.73 Å and all at 9.37 Å", "energy_meV_per_magnetic_atom": -0.2}, {"order": "spins opposed in none of the Ce–Ce pairs at 6.73 Å and all at 9.37 Å", "energy_meV_per_magnetic_atom": 0.0}, {"order": "parallel spins", "energy_meV_per_magnetic_atom": 0}]}, "structure": {"cell": {"a": 14.721, "b": 11.597, "c": 6.732, "beta": 98.71}, "sites": [["Na", "2a", 0, 0, 0], ["Na", "2a", 0, 0.3159, 0], ["Na", "2b", 0, 0.8455, 0.5], ["Na", "4c", 0.2439, 0.1672, 0.2341], ["Na", "4c", 0.2461, 0.9865, 0.7511], ["Na", "4c", 0.2483, 0.8417, 0.251], ["Ce", "2b", 0, 0.5003, 0.5], ["Si", "4c", 0.0791, 0.6679, 0.0236], ["Si", "4c", 0.0797, 0.1615, 0.5316], ["S", "4c", 0.12, 0.3207, 0.3933], ["S", "4c", 0.1199, 0.5121, 0.8835], ["S", "4c", 0.1219, 0.66, 0.3438], ["S", "4c", 0.1263, 0.0152, 0.3864], ["S", "4c", 0.1257, 0.8169, 0.8912], ["S", "4c", 0.1261, 0.1648, 0.8443]], "relaxed_in": "r²SCAN", "starting_structure": "a guess, made by putting other elements into another crystal's structure, and relaxing or resizing it with learned potentials"}, "ground_state": {"method": "r²SCAN", "program": "dft", "energy_above_hull_meV_per_atom": 0}, "notes_on_the_results": {"notes": ["By their coarse meshes of k-points, the list's energies can be several meV off.", "The magnetic order is undecided, since the states that were compared may fill their orbitals differently. The values are for the one that ends lowest. Spins are opposed in all of the Ce–Ce pairs at 6.73 Å and in half at 9.37 Å. The spins form alternating (1 1 −1) layers, 5.6 Å apart. With its spins parallel, the net moment is 1.00 μB per formula unit, which counts the spin outside the spheres too.", "This is the lowest state found from seven collinear starts. The list's distances and energies, per Ce, are from rougher runs with fewer k-points, on the structure relaxed from parallel spins. With the full k-points, and relaxed only where that promised a gain, this state lies 61 meV per Ce below parallel spins. Relaxing this order promised next to no gain, so its structure is the one to which the parallel start relaxed. The list leaves out further states, from +0.3 up.", "In our runs on such 4f spins, the parallel order and the best opposed one mostly lie within a few meV, so a difference this large probably comes from another filling of the 4f orbitals. So the order is in doubt.", "Beside the open 4f shell of trivalent Ce, the gap in r²SCAN usually opens at the 4f levels, and one of this size was typically a third of HSE06's in our tests."]}}